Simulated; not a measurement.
{"formula": "Ca2PtGa10", "space_group": "I4/mmm", "property": "Bader charges", "method": {"name": "r²SCAN, with Bader's analysis of the density", "program": "our DFT code", "known_error": "In our tests on over 100 crystals, our DFT code's and VASP's mean charges of an element differed by 0.01 e in the median, and by about 0.3 e at most, in perchlorates, where our DFT code's match a calculation with all the electrons."}, "notes": ["Sites are numbered by element in the order of the structure's list, and are given only where an element's atoms differ by 0.05 e or more.", "A Bader charge is not an oxidation state: in a salt it's usually smaller, and in an alloy it also counts how the atoms share the space.", "Our own script averages the atoms' charges, and gives any maximum of the density on a bond between two like atoms of a non-metal or metalloid to those atoms.", "Electrons between the atoms, as in an electride, count as an atom's unless the density has a maximum there.", "The values leave out spin–orbit coupling."], "structure": {"cell": {"a": 4.277, "c": 27.288}, "sites": [["Ca", "4e", 0, 0, 0.1447], ["Pt", "2a", 0, 0, 0], ["Ga", "4d", 0, 0.5, 0.25], ["Ga", "4e", 0, 0, 0.304], ["Ga", "4e", 0, 0, 0.3935], ["Ga", "8g", 0, 0.5, 0.052]], "relaxed_in": "r²SCAN", "starting_structure": "a guess, made by putting other elements into another crystal's structure, and relaxing or resizing it with learned potentials"}, "values": {"mean_charges_e": {"Ca": 1.4, "Pt": -1.41, "Ga": -0.14}, "charges_of_unlike_sites_e": {"Ga1": -0.16, "Ga2": -0.45, "Ga3": -0.6, "Ga4": 0.26}, "mean_basin_volumes_Å3": {"Ca": 14.8, "Pt": 23.5, "Ga": 19.7}}, "ground_state": {"method": "r²SCAN", "program": "our DFT code", "energy_above_hull_meV_per_atom": 0, "magnetic_order": "none"}, "run_times": {"this_property": ["Our DFT code, r²SCAN single point with Bader charges (13 atoms, 400 k-points): 52 s on 4 vCPUs (AMD EPYC)."]}}